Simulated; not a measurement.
{"formula": "Th(CO3)2", "space_group": "C2/c", "property": "effective masses", "method": {"name": "r²SCAN without spin–orbit coupling or phonons, as the bare bands' conductivity masses, averaged over each edge's carriers at 300 K", "program": "The DFT code and BoltzTraP2 26.3.1"}, "notes": ["A carrier's mass is the harmonic mean over directions.", "The distance to the next band is the least at one k-point, among the states within 0.1 eV of the edge.", "In reality an actinide's 5f bands are much changed by spin–orbit coupling and by correlation, which are left out, so the figures for any edge that is made of them are only a rough guide.", "Coordinates of k are in the reciprocal axes of the conventional cell.", "The remaining notes are on the crystal's structure and ground state.", "The gap in r²SCAN is typically 20 to 30% too narrow, by our tests."], "caution": "Some of these results are doubtful; see the notes after them.", "values": {"electron_mass_mₑ": 7.8, "electron_masses_by_direction_mₑ": {"along b": 6.0, "at 8° from the normal to the bc plane": 7.2, "at 8° from c": 12}, "electron_density_of_states_mass_mₑ": 11, "effective_density_of_conduction_states_at_300_K_per_cm3": 9.1e+20, "conduction_bottom_at": "near k = (0.06, 0.79, −0.06)", "distance_to_the_next_conduction_band_eV": 0.0, "hole_mass_mₑ": 3.9, "hole_masses_by_direction_mₑ": {"along b": 2.9, "at 11° from the normal to the ab plane": 3.4, "at 11° from a": 7.4}, "hole_density_of_states_mass_mₑ": 6.2, "effective_density_of_valence_states_at_300_K_per_cm3": 3.9e+20, "valence_top_at": "near k = (0.76, 0, −0.47)", "distance_to_the_next_valence_band_eV": 0.0}, "structure": {"cell": {"a": 10.187, "b": 7.463, "c": 6.897, "beta": 125.74}, "sites": [["Th", "4e", 0, 0.1852, 0.25], ["C", "8f", 0.2239, 0.4444, 0.1364], ["O", "8f", 0.1144, 0.3324, 0.0738], ["O", "8f", 0.1279, 0.0742, 0.6778], ["O", "8f", 0.199, 0.4117, 0.5143]], "relaxed_in": "r²SCAN", "starting_structure": "a guess, made by putting other elements into another crystal's structure, and relaxing or resizing it with learned potentials"}, "ground_state": {"method": "r²SCAN", "program": "dft", "energy_above_hull_meV_per_atom": 0, "magnetic_order": "none"}, "notes_on_the_results": {"notes": ["HSE06 puts the conduction bottom at zone-boundary point k = (1, 0, 0), so the electrons' masses may differ from these."], "on_the_method": {"known_error": "We have no test on bands as narrow as its electrons' and holes', whose masses depend strongly on the functional, and whose real carriers often hop as small polarons."}}, "run_times": {"this_property": ["r²SCAN single point with band energies, 5 runs (18 atoms, 45 k-points): from 6 s (bands at 70 k-points) to 20 s (bands at 320 k-points) on 16 vCPUs (AMD EPYC), summing to 77 s.", "r²SCAN single point with band energies (18 atoms, 45 k-points, bands at 2 k-points): 7 s on 4 vCPUs (AMD EPYC).", "BoltzTraP2, band interpolation and Boltzmann transport (18 atoms, 12 bands, 587 irreducible k-points): 10 s on 4 vCPUs (Intel Xeon).", "Together these used 22 vCPU-minutes."]}}